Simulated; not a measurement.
{"formula": "HfPd2Au4", "space_group": "C2/m", "property": "Bader charges", "method": {"name": "r²SCAN, with Bader's analysis of the density", "program": "our DFT code", "known_error": "In our tests on over 100 crystals, our DFT code's and VASP's mean charges of an element differed by 0.01 e in the median, and by about 0.3 e at most, in perchlorates, where our DFT code's match a calculation with all the electrons."}, "notes": ["Sites are numbered by element in the order of the structure's list, and are given only where an element's atoms differ by 0.05 e or more.", "A Bader charge is not an oxidation state: in a salt it's usually smaller, and in an alloy it also counts how the atoms share the space.", "Our own script averages the atoms' charges, and gives any maximum of the density on a bond between two like atoms of a non-metal or metalloid to those atoms.", "Electrons between the atoms, as in an electride, count as an atom's unless the density has a maximum there.", "The values leave out spin–orbit coupling."], "values": {"mean_charges_e": {"Hf": 1.94, "Pd": -0.24, "Au": -0.37}, "charges_of_unlike_sites_e": {"Au1": -0.24, "Au2": -0.49}, "mean_basin_volumes_Å3": {"Hf": 12.3, "Pd": 16.4, "Au": 18.4}}, "structure": {"cell": {"a": 9.341, "b": 3.962, "c": 6.48, "beta": 97.59}, "sites": [["Hf", "2a", 0, 0, 0], ["Pd", "4i", 0.4351, 0, 0.2823], ["Au", "4i", 0.1433, 0, 0.4249], ["Au", "4i", 0.285, 0, 0.8605]], "relaxed_in": "r²SCAN", "starting_structure": "a guess, made by putting other elements into another crystal's structure, and relaxing or resizing it with learned potentials"}, "ground_state": {"method": "r²SCAN", "program": "our DFT code", "energy_above_hull_meV_per_atom": 7, "magnetic_order": "none"}, "run_times": {"this_property": ["Our DFT code, r²SCAN single point with Bader charges (7 atoms, 784 k-points): 15 s on 16 vCPUs (AMD EPYC)."]}}